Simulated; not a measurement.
{"series": "Covers on the 3.04 nm (110) film of NiAl (CsCl type)", "what_changes": "the element on its upper face, at 8.6 atoms per nm²", "about": "These values are gathered from the members' own records, and the series may have further members that aren't given here. A pair of members is compared in the methods that have both. The methods disagree on it if two put it in opposite orders, each by more than any stated margin, and it's otherwise too close to tell if one is within that margin. Signs are counted likewise. A percentage is null where the mean size is within the margin. Agreement between methods doesn't show that they're right.", "quantities": [{"quantity": "the change in the ballistic conductance along [001], in % of the bare film's", "methods_and_checks": ["Plane-wave DFT in VASP, for perfect, free-standing cuts through the crystal, relaxed in r²SCAN, and scaled to each other method's lattice. The cover has one atom in each repeat of the bare film, or 8.6 per nm². It's perfectly ordered, so it changes the bands but scatters nothing. Its atoms lie 2.9 Å apart, in rows that are 4.0 Å apart and run at 0° to [001] and 90° to [1-10]. Sizes are nominal. The ballistic conductance counts the open channels at 300 K, and isn't a resistivity. It hasn't been checked against measurements."], "members": [{"member": "F", "r²SCAN": -10.0, "PBEsol": -10.0, "RPBE": -12.0}, {"member": "H", "r²SCAN": -12.0, "PBEsol": -12.0, "RPBE": -12.0}, {"member": "N", "note": "In r²SCAN the cover is unstable to its molecules at this coverage.", "r²SCAN": -14.0, "PBEsol": -17.0, "RPBE": -15.0}, {"member": "O", "r²SCAN": -12.0, "PBEsol": -14.0, "RPBE": -14.0}], "agreement": {"margin": 3.0, "all methods": {"on_each_member's_sign": {"agree": 4, "disagree": 0}, "on_each_pair's_order": {"agree": 0, "disagree": 0, "too_close_to_tell": 6}}, "PBEsol against r²SCAN": {"on_each_member's_sign": {"agree": 4, "disagree": 0}, "on_each_pair's_order": {"agree": 1, "disagree": 0, "too_close_to_tell": 5}, "mean_difference": -1.25, "mean_absolute_difference_as_percent_of_the_mean_size": 10.4, "mean_absolute_difference_in_changes_between_members_as_percent_of_their_mean_size": null}, "RPBE against r²SCAN": {"on_each_member's_sign": {"agree": 4, "disagree": 0}, "on_each_pair's_order": {"agree": 0, "disagree": 0, "too_close_to_tell": 6}, "mean_difference": -1.25, "mean_absolute_difference_as_percent_of_the_mean_size": 10.4, "mean_absolute_difference_in_changes_between_members_as_percent_of_their_mean_size": null}}}, {"quantity": "the change in the ballistic conductance along [1-10], in % of the bare film's", "methods_and_checks": ["Plane-wave DFT in VASP, for perfect, free-standing cuts through the crystal, relaxed in r²SCAN, and scaled to each other method's lattice. The cover has one atom in each repeat of the bare film, or 8.6 per nm². It's perfectly ordered, so it changes the bands but scatters nothing. Its atoms lie 2.9 Å apart, in rows that are 4.0 Å apart and run at 0° to [001] and 90° to [1-10]. Sizes are nominal. The ballistic conductance counts the open channels at 300 K, and isn't a resistivity. It hasn't been checked against measurements."], "members": [{"member": "F", "r²SCAN": -6.0, "PBEsol": -7.0, "RPBE": -6.0}, {"member": "H", "r²SCAN": -21.0, "PBEsol": -21.0, "RPBE": -21.0}, {"member": "N", "note": "In r²SCAN the cover is unstable to its molecules at this coverage.", "r²SCAN": -33.0, "PBEsol": -33.0, "RPBE": -33.0}, {"member": "O", "r²SCAN": -32.0, "PBEsol": -31.0, "RPBE": -31.0}], "agreement": {"margin": 3.0, "all methods": {"on_each_member's_sign": {"agree": 4, "disagree": 0}, "on_each_pair's_order": {"agree": 5, "disagree": 0, "too_close_to_tell": 1}}, "PBEsol against r²SCAN": {"on_each_member's_sign": {"agree": 4, "disagree": 0}, "on_each_pair's_order": {"agree": 5, "disagree": 0, "too_close_to_tell": 1}, "mean_difference": 0.0, "mean_absolute_difference_as_percent_of_the_mean_size": 2.2, "mean_absolute_difference_in_changes_between_members_as_percent_of_their_mean_size": 6.5}, "RPBE against r²SCAN": {"on_each_member's_sign": {"agree": 4, "disagree": 0}, "on_each_pair's_order": {"agree": 5, "disagree": 0, "too_close_to_tell": 1}, "mean_difference": 0.25, "mean_absolute_difference_as_percent_of_the_mean_size": 1.1, "mean_absolute_difference_in_changes_between_members_as_percent_of_their_mean_size": 3.3}}}]}